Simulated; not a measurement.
{"formula": "La3InSn6", "space_group": "Cmmm", "property": "plasma frequency and Fermi velocity", "method": {"name": "r²SCAN", "program": "The DFT code and BoltzTraP2 26.3.1", "known_error": "In our tests on 28 metals, its plasma frequencies missed the measured ones by 13% in the median and were mostly too high, most of all in the magnets Fe and FeSn, at 1.7 and 2.6 times the measured."}, "notes": ["BoltzTraP2 interpolated the bands from 2313 irreducible k-points. The sums over the Fermi surface are at 300 K, without spin–orbit coupling. The plasma frequency is Drude's, unscreened. All electrons are taken to have one mean free path λ, which isn't calculated. Correlations that make electrons heavier are left out."], "values": {"plasma_frequency_eV": 3.81, "rms_fermi_velocity_1e5_m_per_s": 5.63, "resistivity_times_mean_free_path_1e-16_ohm_m2": 21.4, "lowest_plasma_frequency_eV": 2.98, "highest_plasma_frequency_eV": 4.28, "resistivity_times_mean_free_path_along_best_axis_1e-16_ohm_m2": 17.7, "resistivity_times_mean_free_path_along_worst_axis_1e-16_ohm_m2": 29.8}, "structure": {"cell": {"a": 4.604, "b": 26.532, "c": 4.712}, "sites": [["La", "2a", 0, 0, 0], ["La", "4i", 0, 0.182, 0], ["In", "2c", 0.5, 0, 0.5], ["Sn", "4i", 0, 0.4082, 0], ["Sn", "4j", 0, 0.0921, 0.5], ["Sn", "4j", 0, 0.2863, 0.5]], "relaxed_in": "r²SCAN", "starting_structure": "a guess, made by putting other elements into another crystal's structure, and relaxing or resizing it with learned potentials"}, "ground_state": {"method": "r²SCAN", "program": "dft", "energy_above_hull_meV_per_atom": 8, "magnetic_order": "none"}, "notes_on_the_results": {"notes": ["The plasma frequency is 4.28 eV along a, 4.03 along c and 2.98 along b, with a root mean square of 3.81. On their own k-mesh, these sums have 0.50 states per eV and atom at the Fermi level.", "The resistivity times λ is 17.7 × 10⁻¹⁶ Ω m² along a, 20.0 along c and 29.8 along b, with a harmonic mean of 21.4."]}, "run_times": {"this_property": ["r²SCAN single point with band energies, 10 runs (10 atoms, 243 k-points): from 15 s (bands at 60 k-points) to 48 s (bands at 1,156 k-points) on 16 vCPUs (AMD EPYC), summing to 4.4 min.", "BoltzTraP2, band interpolation and Boltzmann transport, 5 runs (10 atoms, 7 bands): from 4 s (60 irreducible k-points) to 30 s (2,313 irreducible k-points) on 4 vCPUs, summing to 50 s.", "Together these used 74 vCPU-minutes."]}}